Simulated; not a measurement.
{"material": "R-3c Ga₂O₃(10-11) on Fm-3m HoN(100)", "family": "junctions of semiconductors and insulators", "design": {"substrate": "HoN", "film": "Ga2O3 R-3c", "fit": 1}, "method": "One abrupt interface between two stoichiometric slabs in vacuum, at 0 K, with the film strained to the substrate. Each crystal was relaxed beforehand in r²SCAN+rVV10 in VASP. The learned potential PET-MAD ranked its faces and endings, and with D3 chose the arrangement, and but for a ferromagnet set the film's thinning and inner displacements and each slab's far face, which DFT holds as they are. r²SCAN+rVV10 in our DFT code (PAW, 480 eV, dipole correction) relaxed up to 6 Å on each side of the interface, and the same atoms of each slab alone, for up to three pairs of endings. The values are those of the pair with the highest work of separation less what its two cuts cost in the potential. Band edges are those of the unstrained bulk crystals in HSE06, plus any spin–orbit shift from r²SCAN in VASP, lined up by the atoms' potentials in each slab's middle, and followed to the interface along any field there.", "check_against_measurements": {"summary": "The valence offsets were compared with published measurements on 103 pairs, whatever face was measured, and the conduction offsets on 40, many of them derived from measured gaps. They were 0.91 and 0.93 eV off (root mean square). Half of the valence offsets were within 0.38 eV, but 19 missed by over 1 eV, and the worst by 3.9 eV. Sorted afterwards, those with a face that is said to be made neutral by a partly filled plane, or with a warning of a field, did no better than predicting no change, and those with a gap of over 6 eV were about 1.2 eV off. The work and the dipole are unchecked. About a fifth of the library was added after this comparison: most of its magnets, ordered alloys and semimetals, every crystal of over 24 atoms, and those with Pr, Nd or a noble gas.", "properties": {"valence offset": {"bar": "missed, with a mean error in a change of 0.92 eV, against a bar of 0.35 and 1.76 for predicting no change", "least_change_taken_as_resolved": "0.95 eV"}, "conduction offset": {"bar": "missed, with a mean error in a change of 0.70 eV, against a bar of 0.35 and 1.42 for predicting no change", "least_change_taken_as_resolved": "0.95 eV"}}}, "warnings": ["The 4f electrons of Ho are held in the core, as for a trivalent atom.", "Nothing tests whether the two crystals would react, or whether this interface could be grown. Other faces, endings or oxygen contents can give very different values."], "caution": "Some of these results are doubtful; see the notes after them.", "substrate": {"formula": "HoN", "space_group": "Fm-3m", "lattice_lengths_A": [4.844, 4.844, 4.844], "face": "(100)", "cells_in_the_ending": 1, "outer_planes_before_relaxing": "HoN, HoN at 2.4 Å", "hse06_gap_eV": 0.83, "spin_orbit_coupling_included": true, "bare_ionisation_energy_eV": 3.93, "bare_electron_affinity_eV": 3.1}, "film": {"formula": "Ga2O3", "space_group": "R-3c", "lattice_lengths_A": [4.985, 4.985, 13.421], "face": "(10-11)", "cells_in_the_ending": 1, "outer_planes_before_relaxing": "O, Ga at 0.4 Å, O at 0.8 Å, Ga at 1.2 Å", "hse06_gap_eV": 4.63, "spin_orbit_coupling_included": true, "bare_ionisation_energy_eV": 9.1, "bare_electron_affinity_eV": 4.47}, "fit": "2 cells of Ga₂O₃(10-11) on 4 of HoN(100), with [1-210] along [001], in 46.9 Å² and 170 atoms; the film is strained by +3.1% and −2.8% in the plane and +0.4% along its normal", "values": {"valence_offset_eV": -2.55, "conduction_offset_eV": 1.26, "work_of_separation_J_per_m2": 1.84, "shortest_distance_across_A": 1.97, "interface_dipole_eV": 2.63, "alignment": "straddling (type I), with the lower conduction edge in HoN and the higher valence edge in HoN"}, "standard_errors": {}, "definitions": {"valence_offset_eV": "The film's valence edge less the substrate's.", "conduction_offset_eV": "The film's conduction edge less the substrate's.", "work_of_separation_J_per_m2": "The energy to part the interface into two relaxed slabs, with the film still strained.", "shortest_distance_across_A": "The shortest distance between an atom of the substrate and one of the film.", "interface_dipole_eV": "How far joining raises the film's levels against the substrate's, from where a common vacuum level puts them."}, "search": ["the learned potential PET-MAD, with D3's dispersion, relaxed 32 placings, and has a work of separation of 1.88 J/m² for this one", "HoN ends, before relaxing and in one cell of its face, in HoN, HoN at 2.4 Å", "Ga₂O₃ ends, before relaxing and in one cell of its face, in O, Ga at 0.4 Å, O at 0.8 Å, Ga at 1.2 Å", "the potential has no spin, and was given Y in place of Ho"], "other_endings": [], "bonding": "shortest distance across 1.97 Å (Ga–N, the film's atom first); contacts within 1.17 times their covalent radii and 0.7 Å of both atoms' shortest: Ga–N 6.4 per nm² at 1.97–2.12 Å, O–Ho 12.8 per nm² at 2.23–2.56 Å", "structure": {"cell_A": [[3.425, 3.425, 0.0], [-6.851, 6.851, 0.0], [0.0, 0.0, 56.0]], "symbols": "Ho N Ho N Ho N Ho N Ho N Ho N Ho N Ho N Ho N Ho N Ho N Ho N Ho N Ho N Ho N Ho N Ho N Ho N Ho N Ho N Ho N Ho N Ho N Ho N Ho N Ho N Ho N Ho N Ho N Ho N Ho N Ho N Ho N Ho N Ho N Ho N Ho N Ho N Ho N Ho N O Ga O Ga O O Ga O Ga O O Ga O Ga O O Ga O Ga O O Ga O Ga O O Ga O Ga O O Ga O Ga O O Ga O Ga O O Ga O Ga O O Ga O Ga O O Ga O Ga O O Ga O Ga O O Ga O Ga O O Ga O Ga O O Ga O Ga O O Ga O Ga O O Ga O Ga O O Ga O Ga O", "substrate_atoms": 80, "positions_from_the_learned_potential_A": [[-1.71, 5.14, 6.98], [-3.43, 6.85, 7.02], [-3.42, 3.43, 9.38], [-1.72, 5.14, 9.36], [-1.71, 5.14, 11.84], [-3.43, 3.43, 11.84], [-3.43, 3.43, 14.27], [-1.71, 5.14, 14.27], [-1.71, 5.14, 16.69], [-3.43, 6.85, 16.69], [-3.43, 3.43, 19.11], [-1.71, 5.14, 19.11], [-1.71, 5.14, 21.53], [-3.43, 3.43, 21.53], [-3.43, 3.43, 23.96], [-1.71, 5.14, 23.96], [-1.68, 5.1, 26.45], [0.0, 6.82, 26.42], [-0.02, 6.82, 29.08], [-1.8, 5.09, 28.72], [-1.71, 8.56, 6.98], [3.42, 3.42, 7.02], [-3.42, 6.85, 9.38], [-1.72, 8.56, 9.36], [-5.14, 5.14, 11.84], [-3.43, 6.85, 11.84], [-3.43, 6.85, 14.27], [-5.14, 5.14, 14.27], [-1.71, 8.56, 16.69], [-3.43, 10.28, 16.69], [-3.43, 6.85, 19.11], [-1.71, 8.56, 19.11], [-5.14, 5.14, 21.53], [-3.43, 6.85, 21.53], [-3.43, 6.85, 23.96], [-1.71, 8.56, 23.96], [-1.72, 8.52, 26.38], [-3.45, 6.85, 26.34], [-3.44, 6.73, 28.71], [-1.73, 8.5, 28.77], [-5.14, 8.56, 6.98], [-0.0, 3.42, 7.02], [-6.85, 6.85, 9.38], [1.71, 1.71, 9.36], [1.71, 1.71, 11.84], [0.0, 0.0, 11.84], [0.0, 0.0, 14.27], [1.71, 1.71, 14.27], [-5.14, 8.56, 16.69], [-0.0, 3.43, 16.69], [0.0, 0.0, 19.11], [-5.14, 8.56, 19.11], [1.71, 1.71, 21.53], [0.0, 0.0, 21.53], [0.0, 0.0, 23.96], [-5.14, 8.56, 23.96], [1.68, 1.74, 26.44], [3.41, 3.44, 26.4], [3.37, 3.45, 28.79], [1.66, 1.72, 28.78], [1.71, 5.14, 6.98], [-0.0, 6.85, 7.02], [0.0, 3.43, 9.38], [1.71, 5.14, 9.36], [-1.71, 1.71, 11.84], [0.0, 3.43, 11.84], [0.0, 3.43, 14.27], [-1.71, 1.71, 14.27], [1.71, 5.14, 16.69], [-0.0, 6.85, 16.69], [0.0, 3.43, 19.11], [1.71, 5.14, 19.11], [-1.71, 1.71, 21.53], [0.0, 3.43, 21.53], [0.0, 3.43, 23.96], [1.71, 5.14, 23.96], [-1.71, 1.76, 26.46], [0.04, 3.46, 26.42], [0.05, 3.55, 29.15], [-1.53, 1.82, 29.03], [1.16, 1.19, 49.02], [1.72, 2.7, 48.24], [1.57, 4.54, 48.12], [-0.25, 5.02, 47.8], [-1.73, 3.95, 47.45], [0.6, 2.61, 46.68], [-1.18, 2.1, 46.53], [0.28, 5.53, 46.01], [1.99, 2.33, 45.46], [2.65, 4.07, 45.22], [-1.34, 3.31, 44.76], [-0.68, 5.03, 44.37], [1.06, 1.89, 43.89], [-0.93, 1.85, 43.54], [0.74, 4.63, 43.13], [3.24, 3.47, 42.7], [1.49, 2.82, 42.3], [-0.52, 2.76, 41.88], [-0.46, 4.78, 41.47], [0.18, 6.53, 41.07], [1.34, 4.03, 40.63], [-1.44, 2.35, 40.23], [-1.38, 4.37, 39.82], [1.74, 2.6, 39.41], [-0.01, 1.95, 39.01], [0.78, 5.93, 38.57], [-0.97, 5.29, 38.17], [2.15, 3.51, 37.76], [-1.21, 2.1, 37.35], [-0.57, 3.85, 36.95], [0.59, 1.35, 36.51], [1.28, 3.09, 36.11], [1.3, 5.1, 35.71], [-0.7, 5.02, 35.33], [2.69, 2.77, 34.85], [0.03, 3.2, 34.46], [-1.71, 2.57, 34.06], [-0.26, 5.96, 33.72], [1.37, 2.95, 33.18], [2.07, 4.59, 32.82], [-1.8, 3.73, 32.34], [-5.23, 8.03, 31.04], [0.48, 2.63, 31.34], [-1.51, 2.1, 31.22], [0.07, 5.25, 30.81], [-0.55, 6.33, 49.02], [-3.42, 4.42, 48.24], [-3.57, 6.26, 48.12], [-5.39, 6.74, 47.8], [-3.44, 9.09, 47.45], [-1.11, 7.75, 46.68], [-2.9, 7.24, 46.53], [-4.86, 7.25, 46.01], [-3.14, 4.04, 45.46], [-2.49, 5.79, 45.22], [-3.05, 8.45, 44.76], [-5.82, 6.74, 44.37], [-0.65, 7.03, 43.89], [-2.65, 6.99, 43.54], [-4.4, 6.34, 43.13], [-1.9, 5.18, 42.7], [-3.65, 4.54, 42.3], [-2.24, 7.9, 41.88], [-5.6, 6.49, 41.47], [-4.96, 8.24, 41.07], [-3.8, 5.74, 40.63], [-3.16, 7.49, 40.23], [-3.1, 9.51, 39.82], [-3.39, 4.31, 39.41], [-1.72, 7.09, 39.01], [-4.36, 7.64, 38.57], [-6.11, 7.0, 38.17], [-2.99, 5.23, 37.76], [-2.92, 7.24, 37.35], [-2.28, 8.99, 36.95], [-1.12, 6.49, 36.51], [-3.86, 4.79, 36.14], [-3.89, 6.83, 35.64], [-5.87, 6.68, 35.37], [-2.45, 4.37, 34.94], [-1.74, 8.48, 34.3], [-3.37, 7.6, 33.96], [-4.93, 8.04, 33.02], [-3.59, 4.49, 33.25], [-2.82, 6.13, 32.95], [-6.46, 6.61, 31.0], [-1.21, 5.54, 32.11], [-0.9, 7.51, 31.54], [-2.17, 8.45, 30.69], [-3.59, 7.27, 30.79]], "relaxed_positions_A": [[-1.71, 5.14, 6.98], [-3.43, 6.85, 7.02], [-3.42, 3.43, 9.38], [-1.72, 5.14, 9.36], [-1.71, 5.14, 11.84], [-3.43, 3.43, 11.84], [-3.43, 3.43, 14.27], [-1.71, 5.14, 14.27], [-1.71, 5.14, 16.69], [-3.43, 6.85, 16.69], [-3.43, 3.43, 19.11], [-1.71, 5.14, 19.11], [-1.71, 5.14, 21.53], [-3.43, 3.43, 21.53], [-3.43, 3.43, 23.96], [-1.71, 5.14, 23.96], [-1.68, 5.1, 26.4], [0.01, 6.82, 26.38], [-0.02, 6.84, 29.06], [-1.81, 5.11, 28.68], [-1.71, 8.56, 6.98], [3.42, 3.42, 7.02], [-3.42, 6.85, 9.38], [-1.72, 8.56, 9.36], [-5.14, 5.14, 11.84], [-3.43, 6.85, 11.84], [-3.43, 6.85, 14.27], [-5.14, 5.14, 14.27], [-1.71, 8.56, 16.69], [-3.43, 10.28, 16.69], [-3.43, 6.85, 19.11], [-1.71, 8.56, 19.11], [-5.14, 5.14, 21.53], [-3.43, 6.85, 21.53], [-3.43, 6.85, 23.96], [-1.71, 8.56, 23.96], [-1.7, 8.51, 26.34], [-3.44, 6.86, 26.34], [-3.41, 6.72, 28.66], [-1.71, 8.51, 28.72], [-5.14, 8.56, 6.98], [-0.0, 3.42, 7.02], [-6.85, 6.85, 9.38], [1.71, 1.71, 9.36], [1.71, 1.71, 11.84], [0.0, 0.0, 11.84], [0.0, 0.0, 14.27], [1.71, 1.71, 14.27], [-5.14, 8.56, 16.69], [0.0, 3.43, 16.69], [0.0, 0.0, 19.11], [-5.14, 8.56, 19.11], [1.71, 1.71, 21.53], [0.0, 0.0, 21.53], [0.0, 0.0, 23.96], [-5.14, 8.56, 23.96], [1.68, 1.73, 26.36], [3.41, 3.44, 26.35], [3.35, 3.43, 28.65], [1.67, 1.73, 28.68], [1.71, 5.14, 6.98], [-0.0, 6.85, 7.02], [0.0, 3.43, 9.38], [1.71, 5.14, 9.36], [-1.71, 1.71, 11.84], [0.0, 3.43, 11.84], [0.0, 3.43, 14.27], [-1.71, 1.71, 14.27], [1.71, 5.14, 16.69], [0.0, 6.85, 16.69], [0.0, 3.43, 19.11], [1.71, 5.14, 19.11], [-1.71, 1.71, 21.53], [0.0, 3.43, 21.53], [0.0, 3.43, 23.96], [1.71, 5.14, 23.96], [-1.73, 1.77, 26.38], [0.03, 3.47, 26.41], [0.01, 3.58, 29.04], [-1.48, 1.82, 29.0], [1.22, 1.17, 48.86], [1.78, 2.68, 48.09], [1.63, 4.51, 47.97], [-0.19, 4.99, 47.64], [-1.67, 3.92, 47.29], [0.66, 2.58, 46.53], [-1.12, 2.08, 46.37], [0.34, 5.51, 45.85], [2.05, 2.3, 45.31], [2.71, 4.05, 45.06], [-1.28, 3.28, 44.61], [-0.62, 5.0, 44.22], [1.12, 1.86, 43.73], [-0.87, 1.82, 43.38], [0.8, 4.6, 42.98], [3.3, 3.44, 42.54], [1.55, 2.8, 42.14], [-0.46, 2.74, 41.73], [-0.4, 4.75, 41.32], [0.24, 6.5, 40.91], [1.4, 4.0, 40.48], [-1.38, 2.33, 40.08], [-1.32, 4.34, 39.67], [1.8, 2.57, 39.25], [0.05, 1.92, 38.85], [0.84, 5.9, 38.42], [-0.91, 5.26, 38.02], [2.21, 3.49, 37.6], [-1.15, 2.08, 37.19], [-0.51, 3.82, 36.79], [0.65, 1.33, 36.35], [1.34, 3.06, 35.96], [1.34, 5.06, 35.58], [-0.68, 4.97, 35.19], [2.75, 2.79, 34.7], [0.05, 3.17, 34.34], [-1.67, 2.5, 33.92], [-0.24, 5.89, 33.57], [1.42, 2.8, 33.11], [2.08, 4.5, 32.71], [-1.77, 3.65, 32.19], [-5.25, 8.15, 30.6], [0.58, 2.61, 31.33], [-1.5, 1.99, 31.11], [0.07, 5.2, 30.68], [-0.49, 6.3, 48.86], [-3.36, 4.39, 48.09], [-3.51, 6.23, 47.97], [-5.33, 6.71, 47.64], [-3.38, 9.06, 47.29], [-1.05, 7.72, 46.53], [-2.84, 7.21, 46.37], [-4.8, 7.22, 45.85], [-3.08, 4.01, 45.31], [-2.42, 5.76, 45.06], [-2.99, 8.42, 44.61], [-5.76, 6.72, 44.22], [-0.59, 7.0, 43.73], [-2.58, 6.96, 43.38], [-4.34, 6.31, 42.98], [-1.84, 5.15, 42.54], [-3.59, 4.51, 42.14], [-2.18, 7.88, 41.73], [-5.54, 6.46, 41.32], [-4.9, 8.21, 40.91], [-3.74, 5.72, 40.48], [-3.1, 7.46, 40.08], [-3.03, 9.48, 39.67], [-3.33, 4.28, 39.25], [-1.66, 7.06, 38.85], [-4.3, 7.62, 38.42], [-6.05, 6.97, 38.02], [-2.92, 5.2, 37.6], [-2.86, 7.21, 37.19], [-2.22, 8.96, 36.79], [-1.06, 6.46, 36.35], [-3.86, 4.79, 35.99], [-3.79, 6.75, 35.55], [-5.79, 6.81, 35.01], [-2.43, 4.32, 34.8], [-1.7, 8.39, 34.15], [-3.3, 7.48, 33.87], [-5.11, 7.76, 33.38], [-3.56, 4.42, 33.11], [-2.79, 6.06, 32.78], [-6.41, 6.7, 30.83], [-1.19, 5.46, 31.98], [-0.87, 7.48, 31.38], [-2.14, 8.52, 30.63], [-3.62, 7.41, 30.78]], "largest_force_eV_per_A": 0.06}, "notes_on_the_results": {"known_limit": "The crystals have begun to react or mix, which the values include, where atoms have lost at least half of their shortest bonds to their own crystal and are bonded to the other: 1 O of Ga₂O₃ (from Ga to Ho). Where our DFT code holds a lanthanide's 4f shell in the core, it uses pslibrary's PAW files with an added f projector. That projector was set by agreement with VASP, so a repeat in VASP isn't wholly independent. Our DFT code often warns that a k-mesh, which is shifted off Γ, lacks the crystal's symmetry. For 107 bulk crystals with that warning, the HSE06 gaps were within 0.1 eV of VASP's. Its effect on the slabs is untested.", "warnings": ["The interface has rearranged, moving an atom of O in Ga₂O₃ by 1.9 Å. The work includes that, and another search could end elsewhere."]}, "run_times": ["structure search with the learned potential PET-MAD and D3 (170 atoms): 582 s on 16 vCPUs (AMD EPYC).", "r²SCAN+rVV10 potentials and edges of a bulk crystal in our DFT code, 2 runs (2 to 10 atoms): 5 s each on 16 vCPUs (AMD EPYC).", "HSE06 band edges of a bulk crystal in our DFT code (2 atoms): 7 s on 16 vCPUs (AMD EPYC).", "HSE06 band edges of a bulk crystal in our DFT code (10 atoms): 7 s on 16 vCPUs (AMD EPYC).", "r²SCAN+rVV10 relaxation of a slab in our DFT code, 3 runs (80 to 170 atoms): 59 to 1,347 s each on 16 vCPUs (AMD EPYC).", "r²SCAN+rVV10 single point of a slab in our DFT code, 3 runs (80 to 170 atoms): 36 to 224 s each on 16 vCPUs (AMD EPYC)."]}